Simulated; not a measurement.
{"property": "how strain changes a point defect's energies", "host": "wurtzite ZnO", "formula": "ZnO", "defect": "Li on a site of Zn paired with Si on a site of Zn", "symbol": "Li_Zn–Si_Zn", "method": "Plane-wave PAW DFT, in a supercell of 140 sites with one k-point away from Γ, Gaussian smearing of 0.01 eV and no symmetry, at 0 K and without vibrations, dispersion or spin–orbit coupling. Each charge starts from its own lowest site, structure and spin, which a search of many sites, rebonded shapes and random moves had found in r²SCAN and HSE06, without strain and with an older build. HSE06 relaxed the atoms to 0.005 eV/Å without strain, and to 0.01 at each strain of the series. DD-r²SCAN and r²SCAN each moved the atoms again, without strain. Each method has its own lattice and elastic constants, and its cutoff's middle is 510 eV in HSE06, 570 eV in DD-r²SCAN and 570 eV in r²SCAN. DD-r²SCAN is a dielectric-dependent global hybrid on r²SCAN, whose 23.1% of exact exchange is the inverse of r²SCAN's optical permittivity. Each relaxed cell was searched for lower electronic states. A strained one starts from the unstrained structure and magnetic order, so another form may come lower under strain. Dipoles come from the stress less the perfect supercell's, averaged over the defect's own symmetry. Charged formation energies have Kumagai and Oba's correction, with r²SCAN's static permittivity and its slope in the strain. Their dipoles take the band edge's own slope, in place of the program's estimated offset.", "known_error": "Against measurements, and as a share of their mean size, HSE06 missed the volumes of 12 dopants in Si, Ge, GaAs and diamond by 20% on average, the pressure shifts of 16 levels in Si, Ge, GaAs and InP by 19%, and the traceless dipoles of 6 defects in Si and diamond by 26%, with every clear sign right. Most of those levels' shifts are largely the band's own. No other host was checked, and so no oxide or nitride.", "definitions": "Strain and stress are positive in tension. The conventional cell's a lies along x and its b in the plane of x and y, and tensors are listed as xx, yy, zz, yz, xz and xy. The elastic dipole is minus the formation energy's slope in the strain, with the atoms' chemical potentials fixed. The relaxation volume is that energy's slope in the pressure, where 1 Å³ is 6.24 meV/GPa. It's the crystal's change of volume at a fixed number of sites. An atom's listed neighbours are only its nearest, and may leave out bonds that are over about a tenth longer. A charged defect's values depend on where its electrons go, and have the Fermi level tied to the valence band's top unless they name the conduction band. Where a strain splits either edge, dipoles and slopes take its mean, while the series takes the highest valence state and the lowest conduction one. Under biaxial strain the crystal is a film on the named plane with a free face, and under uniaxial stress a bar along the named direction with free sides, both by linear elasticity. Slopes are for the printed orientation under each equivalent plane or direction. The series takes at each sign the one that lowers the energy most, as if the defect could turn. The values hold only for the printed form and its copies under the host's symmetry. Any form on an unlike site or along an unlike bond (basal instead of along c, or the reverse) wasn't strained, though it can lie close in energy and have slopes of the other sign.", "notes": [], "host_crystal": {"space_group": "P6_3mc", "a_b_c_Å": {"HSE06": [3.249, 3.249, 5.221], "DD-r²SCAN": [3.226, 3.226, 5.176], "r²SCAN": [3.236, 3.236, 5.211]}, "volume_per_atom_Å3": {"HSE06": 11.94, "DD-r²SCAN": 11.66, "r²SCAN": 11.81}, "bulk_modulus_GPa": {"HSE06": 145, "DD-r²SCAN": 158, "r²SCAN": 150}, "elastic_constants_in_HSE06_GPa": {"C11": 213, "C12": 121, "C13": 105, "C33": 219, "C44": 43, "C66": 46}, "band_gap_eV": {"HSE06": 2.52, "DD-r²SCAN": 3.41, "r²SCAN": 1.26}, "gap_under_pressure_meV_per_GPa": {"HSE06": 16.1, "DD-r²SCAN": 15.4, "r²SCAN": 10.3}, "dipole_to_add_per_unit_charge_for_the_conduction_band_in_HSE06_eV": [1.6, 1.6, 3.6, 0.0, 0.0, 0.0]}, "states": [{"charge": 1, "net_spin_μB": 0, "structure_in_HSE06": {"point_group_within_0.1_Å": "m", "in_words": "One Li has 3 O at 1.93 to 1.94 Å and 1 O at 2.30 Å, and lies on a site of Zn, which in the perfect crystal has 4 neighbours at a mean 1.98 Å. One Si has 4 O at 1.64 to 1.67 Å, and lies on a site of Zn, which in the perfect crystal has 4 neighbours at a mean 1.98 Å. The host's other largest moves are O by 0.35 Å, O by 0.34 Å, O by 0.30 Å and O by 0.30 Å.", "nearest_atoms_Å": ["Li -0.87 0.50 1.32", "Si 0.87 -0.50 -1.32", "O 0.93 -0.53 0.32", "O 0.86 -2.07 -1.88", "O 2.23 0.29 -1.88", "O -0.49 0.28 -1.86", "O -0.77 2.31 0.67", "O -2.39 -0.49 0.67", "O -0.77 0.45 3.26"]}, "Bader_charges_and_volumes_in_HSE06": "Li +0.90 e and 3.2 Å³; Si +3.27 e and 3.0 Å³; the perfect host's O -1.31 e and 13.4 Å³; the perfect host's Zn +1.31 e and 10.4 Å³", "elastic_dipole_eV": {"HSE06": [-3.5, -3.8, -4.7, 0.4, -0.6, -0.3], "DD-r²SCAN": [-4.1, -4.4, -5.3, 0.3, -0.6, -0.3], "r²SCAN": [-3.5, -3.8, -4.8, 0.3, -0.5, -0.2]}, "relaxation_volume_Å3": {"HSE06": -4.5, "DD-r²SCAN": -4.7, "r²SCAN": -4.3}, "relaxation_volume_with_the_Fermi_level_at_the_conduction_band_Å3": {"HSE06": -1.9, "DD-r²SCAN": -2.2, "r²SCAN": -2.7}, "slopes_of_the_formation_energy": {"meV_per_%_of_biaxial_strain": {"(0 0 1)": {"HSE06": 28, "DD-r²SCAN": 30, "r²SCAN": 24}}, "meV_per_%_of_strain_under_uniaxial_stress": {"[1 0 0], [0 1 0]": {"HSE06": 5, "DD-r²SCAN": 6, "r²SCAN": 4}, "[1 1 0]": {"HSE06": 13, "DD-r²SCAN": 12, "r²SCAN": 10}}}}], "agreement_of_the_methods": "Each of the defect's volumes and slopes has 3 methods. Of the 4 that aren't close to zero, they agree on every sign, and their range is a median 18% of the largest size.", "series_in_HSE06": {"hydrostatic_pressure": {"volume_change_%": [-1.5, 0.0, 1.5], "pressure_GPa": [2.25, 0.0, -2.1], "band_gap_eV": [2.559, 2.524, 2.489], "charge_+1": {"change_in_formation_energy_meV": [-68, 0, 54], "the_same_at_the_conduction_band_meV": [-33, 0, 18], "mean_distance_from_Li_to_its_3_nearest_O_Å": [1.916, 1.932, 1.947], "mean_distance_from_Si_to_its_4_nearest_O_Å": [1.655, 1.658, 1.662]}}, "biaxial_strain_on_(0 0 1)": {"strain_%": [-2.0, -1.0, 0.0, 1.0, 2.0], "stress_GPa": [-4.88, -2.39, 0.0, 2.27, 4.43], "volume_change_per_unit_strain": 1.04, "band_gap_eV": [2.508, 2.519, 2.524, 2.523, 2.516], "rise_of_the_valence_top_beyond_its_mean_slope_meV": [2, 1, 0, 1, 3], "charge_+1": {"change_in_formation_energy_meV": [-72, -32, 0, 23, 34], "the_same_at_the_conduction_band_meV": [-88, -37, 0, 22, 26], "mean_distance_from_Li_to_its_3_nearest_O_Å": [1.91, 1.921, 1.932, 1.943, 1.955], "mean_distance_from_Si_to_its_4_nearest_O_Å": [1.653, 1.656, 1.658, 1.661, 1.664]}}, "uniaxial_stress_along_[1 0 0]_unless_another_is_named": {"strain_%": [-1.0, 0.0, 1.0], "stress_GPa": [-1.33, 0.0, 1.3], "volume_change_per_unit_strain": 0.29, "band_gap_eV": [2.506, 2.524, 2.507], "rise_of_the_valence_top_beyond_its_mean_slope_meV": [17, 0, 16], "charge_+1": {"direction": ["[1 1 0]", null, "[1 0 0]"], "change_in_formation_energy_meV": [4, 0, 21], "the_same_at_the_conduction_band_meV": [-14, 0, 4], "mean_distance_from_Li_to_its_3_nearest_O_Å": [1.925, 1.932, 1.933], "mean_distance_from_Si_to_its_4_nearest_O_Å": [1.658, 1.658, 1.659]}}}, "run_times": ["HSE06 relaxation and search for lower states of the perfect supercell, in the DFT code (140 atoms): 24 s on one H200.", "HSE06 relaxation and search for lower states, in the DFT code (140 atoms): 28 s on one H100.", "HSE06 relaxations and searches for lower states under strain of the perfect supercell, in the DFT code (140 atoms): 40 s on one H100.", "HSE06 relaxations and searches for lower states under strain of the perfect supercell, in the DFT code, 3 runs (140 atoms): 40 to 72 s each on one H200.", "HSE06 relaxations and searches for lower states under strain, in the DFT code (140 atoms): 162 s on one H100.", "DD-r²SCAN relaxation and search for lower states of the perfect supercell, in the DFT code (140 atoms): 31 s on one H200.", "DD-r²SCAN relaxation and search for lower states, in the DFT code (140 atoms): 38 s on one H100.", "r²SCAN relaxation and search for lower states of the perfect supercell, in the DFT code (140 atoms): 112 s on 8 vCPUs (AMD EPYC).", "r²SCAN relaxation and search for lower states, in the DFT code (140 atoms): 175 s on 8 vCPUs (AMD EPYC 9755)."]}